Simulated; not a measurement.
{"material": "P4/nmm SnO(001) on P6₃/mmc WS₂(0001)", "family": "junctions of semiconductors and insulators", "design": {"substrate": "WS2", "film": "SnO", "fit": 1}, "method": "One abrupt interface between two stoichiometric slabs in vacuum, at 0 K, with the film strained to the substrate. Indices are on the axes of each space group's standard setting. Each crystal was relaxed beforehand in r²SCAN+rVV10 in VASP. The learned potential PET-MAD ranked its faces and endings, and with D3 chose the arrangement, and but for magnetic metals and some other magnets set the film's thinning and inner displacements and each slab's far face, which DFT holds as they are. r²SCAN+rVV10 in our DFT code (PAW, 480 eV, dipole correction) relaxed up to 6 Å on each side of the interface, and the same atoms of each slab alone, for up to three pairs of endings. The values are those of the pair with the highest work of separation less the cost of its two cuts, which is the potential's less what the bare slabs gain in DFT. Band edges are those of the unstrained bulk crystals in HSE06, plus any spin–orbit shift from r²SCAN in VASP, lined up by the atoms' potentials in each slab's middle, and followed to the interface along any field there.", "check_against_measurements": {"summary": "The valence offsets were compared with published measurements on 103 pairs, whatever face was measured, and the conduction offsets on 40, many of them derived from measured gaps. They were 0.91 and 0.93 eV off (root mean square). Half of the valence offsets were within 0.38 eV, but 19 missed by over 1 eV, and the worst by 3.9 eV. Sorted afterwards, those with a face that is said to be made neutral by a partly filled plane, or with a warning of a field, did no better than predicting no change, and those with a gap of over 6 eV were about 1.2 eV off. The work and the dipole are unchecked. About a fifth of the library was added after this comparison: most of its magnets, ordered alloys and semimetals, every crystal of over 24 atoms, and those with Pr, Nd or a noble gas.", "properties": {"valence offset": {"bar": "missed, with a mean error in a change of 0.92 eV, against a bar of 0.35 and 1.76 for predicting no change", "least_change_taken_as_resolved": "0.95 eV"}, "conduction offset": {"bar": "missed, with a mean error in a change of 0.70 eV, against a bar of 0.35 and 1.42 for predicting no change", "least_change_taken_as_resolved": "0.95 eV"}}}, "warnings": ["Nothing tests how far the two crystals would react in time, or whether this interface could be grown. Other faces, endings or oxygen contents can give very different values."], "caution": "Some of these results are doubtful; see the notes after them.", "substrate": {"formula": "WS2", "space_group": "P6_3/mmc", "lattice_lengths_A": [3.167, 3.167, 12.419], "face": "(0001)", "cells_in_the_ending": 1, "outer_planes_before_relaxing": "S, W at 1.6 Å", "on_the_relaxed_bare_face": "each element's outermost atom lies at a depth of 0.0 Å for S and 1.6 Å for W", "hse06_gap_eV": 1.5, "r2scan_rvv10_gap_without_spin_orbit_coupling_eV": 1.11, "spin_orbit_coupling_included": true, "bare_ionisation_energy_eV": 5.45, "bare_electron_affinity_eV": 3.95}, "film": {"formula": "SnO", "space_group": "P4/nmm", "lattice_lengths_A": [3.797, 3.797, 4.771], "face": "(001)", "cells_in_the_ending": 1, "outer_planes_before_relaxing": "Sn, O₂ at 1.2 Å, Sn at 2.3 Å", "on_the_relaxed_bare_face": "each element's outermost atom lies at a depth of 0.0 Å for Sn and 1.2 Å for O", "note": "The lattice lengths are the unstrained crystal's, and the bare levels the strained film's.", "hse06_gap_eV": 0.24, "r2scan_rvv10_gap_without_spin_orbit_coupling_eV": -0.01, "spin_orbit_coupling_included": true, "bare_ionisation_energy_eV": 4.33, "bare_electron_affinity_eV": 4.09}, "fit": "3 cells of SnO(001) on 5 of WS₂(0001), with [110] along [1-100], in 43.4 Å² and 120 atoms; the film is strained by +2.2% and −1.7% in the plane and +0.4% along its normal", "values": {"valence_offset_eV": 0.98, "conduction_offset_eV": -0.28, "work_of_separation_J_per_m2": 0.27, "shortest_distance_across_A": 3.69, "interface_dipole_eV": -0.13, "alignment": "straddling (type I), with the lower conduction edge in SnO and the higher valence edge in SnO"}, "standard_errors": {}, "definitions": {"valence_offset_eV": "The film's valence edge less the substrate's.", "conduction_offset_eV": "The film's conduction edge less the substrate's.", "work_of_separation_J_per_m2": "The energy to part the interface into two relaxed slabs, with the film still strained.", "shortest_distance_across_A": "The shortest distance between an atom of the substrate and one of the film.", "interface_dipole_eV": "How far joining raises the film's levels against the substrate's, from where a common vacuum level puts them."}, "search": ["the learned potential PET-MAD, with D3's dispersion, relaxed 32 placings, and has a work of separation of 0.26 J/m² for this one", "WS₂ ends, before relaxing and in one cell of its face, in S, W at 1.6 Å", "SnO ends, before relaxing and in one cell of its face, in Sn, O₂ at 1.2 Å, Sn at 2.3 Å"], "other_endings": [], "bonding": "shortest distance across 3.69 Å (Sn–S, the film's atom first); contacts within 1.17 times their covalent radii and 0.7 Å of both atoms' shortest: none", "structure": {"cell_A": [[0.0, 5.486, 0.0], [-7.919, -2.743, 0.0], [0.0, 0.0, 60.48]], "symbols": "S W S S W S S W S S W S S W S S W S S W S S W S S W S S W S S W S S W S S W S S W S S W S S W S S W S S W S S W S S W S Sn O O Sn Sn O O Sn Sn O O Sn Sn O O Sn Sn O O Sn Sn O O Sn Sn O O Sn Sn O O Sn Sn O O Sn Sn O O Sn Sn O O Sn Sn O O Sn Sn O O Sn Sn O O Sn Sn O O Sn", "substrate_atoms": 60, "positions_from_the_learned_potential_A": [[-4.75, 0.91, 6.9], [-6.34, 1.83, 8.46], [-4.75, 0.91, 10.02], [-6.33, 1.83, 13.07], [-4.75, 0.91, 14.64], [-6.33, 1.83, 16.2], [-4.75, 0.91, 19.28], [-6.33, 1.83, 20.85], [-4.75, 0.91, 22.41], [-6.34, 0.0, 25.41], [-4.75, -0.91, 26.97], [-6.34, 0.01, 28.54], [-1.58, 0.91, 6.9], [-3.17, 1.83, 8.46], [-1.58, 0.91, 10.02], [-3.17, 1.83, 13.07], [-1.58, 0.91, 14.64], [-3.17, 1.83, 16.2], [-1.58, 0.91, 19.28], [-3.17, 1.83, 20.85], [-1.58, 0.91, 22.41], [-3.17, 0.0, 25.41], [-1.59, 4.57, 26.97], [-3.17, 0.0, 28.54], [-3.17, 3.66, 6.9], [-4.75, -0.92, 8.46], [-3.17, 3.66, 10.02], [-4.75, -0.91, 13.07], [-3.17, 3.66, 14.64], [-4.75, -0.91, 16.2], [-3.17, 3.66, 19.28], [-4.75, -0.91, 20.85], [-3.17, 3.66, 22.41], [-4.75, 2.75, 25.41], [-3.17, 1.83, 26.98], [-4.75, 2.76, 28.54], [-6.33, -1.83, 6.9], [-0.0, 1.83, 8.46], [-6.33, -1.83, 10.02], [-0.0, 1.83, 13.07], [-6.33, -1.83, 14.64], [-0.0, 1.83, 16.2], [-6.33, -1.83, 19.28], [-0.0, 1.83, 20.85], [-6.33, -1.83, 22.41], [-0.0, 0.0, 25.41], [-6.34, 1.83, 26.97], [-0.01, 5.48, 28.54], [-7.92, 0.91, 6.9], [-1.58, 4.57, 8.46], [-7.92, 0.91, 10.02], [-1.58, 4.57, 13.07], [-0.0, 3.66, 14.64], [-1.58, 4.57, 16.2], [-0.0, 3.66, 19.28], [-1.58, 4.57, 20.85], [-0.0, 3.66, 22.41], [-1.59, 2.74, 25.41], [-0.0, 1.83, 26.97], [-1.58, 2.74, 28.54], [-1.95, 1.35, 53.58], [-3.27, -0.02, 52.42], [-3.27, 2.72, 52.42], [-4.59, 1.35, 51.27], [-1.95, 1.34, 48.68], [-3.27, -0.03, 47.54], [-3.27, 2.71, 47.53], [-4.59, 1.34, 46.39], [-1.95, 1.34, 43.9], [-3.27, -0.03, 42.75], [-3.27, 2.71, 42.75], [-4.59, 1.34, 41.6], [-1.95, 1.34, 39.11], [-3.27, -0.03, 37.96], [-3.27, 2.71, 37.96], [-4.59, 1.34, 36.81], [-1.94, 1.38, 34.21], [-3.26, -0.03, 33.13], [-3.26, 2.71, 33.04], [-4.58, 1.31, 31.92], [-7.23, 1.35, 53.58], [-0.63, 2.72, 52.42], [-0.63, -0.02, 52.42], [-1.95, 4.09, 51.27], [-7.23, 1.34, 48.68], [-0.63, 2.71, 47.54], [-0.63, -0.03, 47.53], [-1.95, 4.08, 46.39], [-7.23, 1.34, 43.9], [-0.63, 2.71, 42.75], [-0.63, -0.03, 42.75], [-1.95, 4.08, 41.6], [-7.23, 1.34, 39.11], [-0.63, 2.71, 37.96], [-0.63, -0.03, 37.96], [-1.95, 4.08, 36.81], [-7.22, 1.36, 34.22], [-0.63, 2.78, 33.07], [-0.62, 0.04, 33.1], [-1.94, 4.13, 31.91], [-4.59, -1.39, 53.58], [-5.91, 2.72, 52.42], [-5.91, -0.02, 52.42], [-7.23, -1.39, 51.27], [-4.59, -1.4, 48.68], [-5.91, 2.71, 47.54], [-5.91, -0.03, 47.53], [-7.23, -1.4, 46.39], [-4.59, -1.4, 43.9], [-5.91, 2.71, 42.75], [-5.91, -0.03, 42.75], [-7.23, -1.4, 41.6], [-4.59, -1.4, 39.11], [-5.91, 2.71, 37.96], [-5.91, -0.03, 37.96], [-7.23, -1.4, 36.81], [-4.58, -1.43, 34.22], [-5.9, 2.68, 33.06], [-5.9, -0.07, 33.12], [-7.22, -1.38, 31.92]], "relaxed_positions_A": [[-4.75, 0.91, 6.9], [-6.34, 1.83, 8.46], [-4.75, 0.91, 10.02], [-6.33, 1.83, 13.07], [-4.75, 0.91, 14.64], [-6.33, 1.83, 16.2], [-4.75, 0.91, 19.28], [-6.33, 1.83, 20.85], [-4.75, 0.91, 22.41], [-6.34, -0.01, 25.48], [-4.75, -0.92, 27.04], [-6.34, -0.0, 28.61], [-1.58, 0.91, 6.9], [-3.17, 1.83, 8.46], [-1.58, 0.91, 10.02], [-3.17, 1.83, 13.07], [-1.58, 0.91, 14.64], [-3.17, 1.83, 16.2], [-1.58, 0.91, 19.28], [-3.17, 1.83, 20.85], [-1.58, 0.91, 22.41], [-3.17, -0.01, 25.48], [-1.59, 4.56, 27.05], [-3.17, -0.01, 28.61], [-3.17, 3.66, 6.9], [-4.75, -0.92, 8.46], [-3.17, 3.66, 10.02], [-4.75, -0.91, 13.07], [-3.17, 3.66, 14.64], [-4.75, -0.91, 16.2], [-3.17, 3.66, 19.28], [-4.75, -0.91, 20.85], [-3.17, 3.66, 22.41], [-4.75, 2.74, 25.48], [-3.17, 1.82, 27.05], [-4.75, 2.75, 28.61], [-6.33, -1.83, 6.9], [-0.0, 1.83, 8.46], [-6.33, -1.83, 10.02], [0.0, 1.83, 13.07], [-6.33, -1.83, 14.64], [0.0, 1.83, 16.2], [-6.33, -1.83, 19.28], [0.0, 1.83, 20.85], [-6.33, -1.83, 22.41], [-0.0, -0.01, 25.49], [-6.34, 1.82, 27.04], [-0.0, 5.47, 28.61], [-7.92, 0.91, 6.9], [-1.58, 4.57, 8.46], [-7.92, 0.91, 10.02], [-1.58, 4.57, 13.07], [0.0, 3.66, 14.64], [-1.58, 4.57, 16.2], [0.0, 3.66, 19.28], [-1.58, 4.57, 20.85], [0.0, 3.66, 22.41], [-1.59, 2.73, 25.49], [-0.0, 1.82, 27.05], [-1.58, 2.73, 28.61], [-1.94, 1.38, 53.55], [-3.26, 0.0, 52.39], [-3.27, 2.75, 52.39], [-4.58, 1.37, 51.24], [-1.94, 1.37, 48.65], [-3.26, -0.01, 47.5], [-3.26, 2.74, 47.5], [-4.58, 1.37, 46.35], [-1.94, 1.37, 43.86], [-3.26, -0.01, 42.71], [-3.26, 2.74, 42.71], [-4.58, 1.37, 41.56], [-1.94, 1.37, 39.07], [-3.26, -0.01, 37.92], [-3.26, 2.74, 37.92], [-4.58, 1.37, 36.77], [-1.94, 1.4, 34.3], [-3.26, -0.02, 33.19], [-3.26, 2.73, 33.1], [-4.58, 1.32, 32.0], [-7.22, 1.38, 53.55], [-0.62, 2.75, 52.39], [-0.63, 0.0, 52.39], [-1.94, 4.12, 51.24], [-7.22, 1.37, 48.65], [-0.62, 2.73, 47.5], [-0.62, -0.0, 47.5], [-1.94, 4.11, 46.35], [-7.22, 1.37, 43.86], [-0.62, 2.73, 42.71], [-0.62, -0.0, 42.71], [-1.94, 4.11, 41.56], [-7.22, 1.37, 39.07], [-0.62, 2.73, 37.92], [-0.62, -0.0, 37.92], [-1.94, 4.11, 36.77], [-7.22, 1.38, 34.3], [-0.62, 2.8, 33.14], [-0.62, 0.06, 33.17], [-1.94, 4.15, 32.0], [-4.58, -1.37, 53.55], [-5.9, 2.75, 52.39], [-5.9, 0.0, 52.39], [-7.22, -1.37, 51.24], [-4.58, -1.38, 48.65], [-5.9, 2.73, 47.5], [-5.9, -0.0, 47.5], [-7.22, -1.38, 46.35], [-4.58, -1.38, 43.86], [-5.9, 2.73, 42.71], [-5.9, -0.0, 42.71], [-7.22, -1.38, 41.56], [-4.58, -1.38, 39.07], [-5.9, 2.73, 37.92], [-5.9, -0.0, 37.92], [-7.22, -1.38, 36.77], [-4.58, -1.42, 34.29], [-5.9, 2.69, 33.12], [-5.9, -0.05, 33.18], [-7.22, -1.36, 32.0]], "largest_force_eV_per_A": 0.036}, "notes_on_the_results": {"warnings": ["r²SCAN all but closes SnO's gap, so its edges are less sure.", "The joined cell has rearranged, moving an atom of S in WS₂ by 1.8 Å, and another search could end elsewhere.", "Alone, the slab of WS₂ has rearranged, moving an atom of S by 1.8 Å, much as in the joined cell. Its bare levels are that slab's, and the work is measured against it."]}, "run_times": ["structure search with the learned potential PET-MAD and D3 (120 atoms): 280 s on 16 vCPUs (AMD EPYC).", "r²SCAN+rVV10 potentials and edges of a bulk crystal in our DFT code, 2 runs (4 to 6 atoms): 7 s each on 16 vCPUs (AMD EPYC, Intel Xeon).", "HSE06 band edges of a bulk crystal in our DFT code, 2 runs (4 to 6 atoms): 8 to 10 s each on 16 vCPUs (AMD EPYC).", "r²SCAN+rVV10 relaxation of a slab in our DFT code, 3 runs (60 to 120 atoms): 36 to 207 s each on 16 vCPUs (AMD EPYC, Intel Xeon).", "r²SCAN+rVV10 single point of a slab in our DFT code, 3 runs (60 to 120 atoms): 35 to 179 s each on 16 vCPUs (AMD EPYC, Intel Xeon)."]}